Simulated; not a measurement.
{"formula": "CaY4Se5", "space_group": "R-3m", "property": "Bader charges", "method": {"name": "r²SCAN, with Bader's analysis of the density", "program": "our DFT code", "known_error": "In our tests on over 100 crystals, our DFT code's and VASP's mean charges of an element differed by 0.01 e in the median, and by about 0.3 e at most, in perchlorates, where our DFT code's match a calculation with all the electrons."}, "notes": ["Sites are numbered by element in the order of the structure's list, and are given only where an element's atoms differ by 0.05 e or more.", "A Bader charge is not an oxidation state: in a salt it's usually smaller, and in an alloy it also counts how the atoms share the space.", "Our own script averages the atoms' charges, and gives any maximum of the density on a bond between two like atoms of a non-metal or metalloid to those atoms.", "Electrons between the atoms, as in an electride, count as an atom's unless the density has a maximum there."], "values": {"mean_charges_e": {"Ca": 1.46, "Y": 1.69, "Se": -1.65}, "charges_of_unlike_sites_e": {"Se1": -1.62, "Se2": -1.75, "Se3": -1.55}, "mean_basin_volumes_Å3": {"Ca": 13.7, "Y": 16.3, "Se": 32.8}}, "structure": {"cell": {"a": 4.102, "c": 49.981}, "sites": [["Ca", "3a", 0, 0, 0], ["Y", "6c", 0, 0, 0.201], ["Y", "6c", 0, 0, 0.4028], ["Se", "3b", 0, 0, 0.5], ["Se", "6c", 0, 0, 0.1008], ["Se", "6c", 0, 0, 0.2988]], "relaxed_in": "r²SCAN", "starting_structure": "a guess, made by putting other elements into another crystal's structure, and relaxing or resizing it with learned potentials"}, "ground_state": {"method": "r²SCAN", "program": "our DFT code", "energy_above_hull_meV_per_atom": 1, "magnetic_order": "none"}, "run_times": {"this_property": ["Our DFT code, r²SCAN single point with Bader charges (10 atoms, 400 k-points): 23 s on 4 vCPUs (AMD EPYC)."]}}